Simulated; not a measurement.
{"property": "segregation of a dopant, solute or vacancy to a planar fault", "host": "Ru", "host_structure": "hcp", "fault": "top of the slip by 1/3[-1 2 -1 0] on (1 0 -1 0)", "guest": "Sn on a site of Ru", "series": ["Guests on sites of Ru at the top of the slip by 1/3[-1 2 -1 0] on (1 0 -1 0) in hcp Ru"], "definition": "A segregation energy is that of the cell with the guest at a site, less that with it at the reference, 10.2 Å from the fault's middle. A negative one means that the fault binds the guest. The crystal has slipped by 0.40 of the vector, where its energy is highest, so a negative one lowers the barrier to slip.", "method": "r²SCAN, with plane waves and PAW, in a fixed periodic cell of 144 sites, in which the faults lie 21 Å apart and the guest 10.1 Å from its images. The learned potential PET-MAD, which knows no charge, relaxed 15 starts, with the guest or its neighbours pushed off each site. r²SCAN relaxed every atom, from each ideal site, keeping each start's symmetry, with each atomic plane's centre held sideways. The plane waves faded out smoothly about a cutoff of 450 eV, with Gaussian smearing of 0.2 eV, and energies are taken to zero width. It was relaxed on 4×4×1 k-points, and its energy is on 6×6×2. The DFT code's search for lower electronic states ran on each final structure, on the coarser mesh, and included magnetic ones. PBEsol and RPBE repeated the main sites as single points on r²SCAN's structures, at 360 and 360 eV. The structures were scaled by 0.996 for PBEsol and 1.011 for RPBE, which brings the pure host to that functional's own volume. There is no spin–orbit coupling, and no vibration or temperature. Neighbours are listed out to 3.22 Å, or to 1.22 times the nearest one's distance if that is more.", "known_errors": "These segregation energies haven't been checked against measurements. Wider or longer cells, or denser k-meshes, moved the energies of ten substitutional solutes in nonmagnetic elemental metals by 0.005 eV (5%) on average, and at most by 0.02. Larger cells weren't tried in compounds. A search with three times the starts and no symmetry changed one of 13 cases drawn at random, none of them an interstitial, by over 0.01 eV. That was Ni in TiN, by 0.06, which can leave its site in several directions. A metal's expansion is an estimate, corrected by the finer mesh's stress and a guessed stiffness, and can differ by 0.05 Å from its relaxed structure's.", "segregation_energy_on_the_site_nearest_the_fault's_middle_eV": {"r2SCAN": -0.729, "PBEsol": -0.754, "RPBE": -0.7}, "agreement": "The methods agree on the sign. They span 0.054, or 7% of their mean size.", "lowest_site_near_the_fault": {"height_ang": -1.73, "segregation_energy_eV": {"r2SCAN": -0.738, "PBEsol": -0.755, "RPBE": -0.693}}, "sites": [{"height_ang": -0.83, "segregation_energy_eV": {"r2SCAN": -0.729, "PBEsol": -0.754, "RPBE": -0.7}, "r2SCAN": {"without_the_guest": {"neighbours_ang": "1 Ru at 2.570, 4 Ru at 2.678, 2 Ru at 2.704, 2 Ru at 2.724, 2 Ru at 2.911, 2 Ru at 3.152", "bader_charge_e": 0.0}, "neighbours_ang": "1 Ru at 2.589, 4 Ru at 2.749, 1 Ru at 2.781, 1 Ru at 2.791, 1 Ru at 2.810, 1 Ru at 2.817, 2 Ru at 2.960, 2 Ru at 3.176", "move_off_the_site_ang": 0.03, "bader_charge_e": 0.6, "segregation_on_the_coarser_mesh_eV": -0.74}}, {"height_ang": -1.73, "segregation_energy_eV": {"r2SCAN": -0.738, "PBEsol": -0.755, "RPBE": -0.693}, "r2SCAN": {"without_the_guest": {"neighbours_ang": "1 Ru at 2.570, 2 Ru at 2.589, 2 Ru at 2.639, 4 Ru at 2.678, 2 Ru at 2.704", "bader_charge_e": 0.0}, "neighbours_ang": "1 Ru at 2.610, 2 Ru at 2.696, 1 Ru at 2.730, 2 Ru at 2.750, 2 Ru at 2.768, 1 Ru at 2.774, 2 Ru at 2.791", "move_off_the_site_ang": 0.07, "bader_charge_e": 0.57, "segregation_on_the_coarser_mesh_eV": -0.76}}, {"height_ang": -3.2, "segregation_energy_eV": {"r2SCAN": -0.051}, "r2SCAN": {"without_the_guest": {"neighbours_ang": "2 Ru at 2.589, 4 Ru at 2.647, 2 Ru at 2.704, 4 Ru at 2.725", "bader_charge_e": 0.01}, "neighbours_ang": "2 Ru at 2.690, 4 Ru at 2.715, 1 Ru at 2.769, 1 Ru at 2.775, 2 Ru at 2.781, 1 Ru at 2.785, 1 Ru at 2.791", "move_off_the_site_ang": 0.01, "bader_charge_e": 0.65, "segregation_on_the_coarser_mesh_eV": -0.107}}, {"height_ang": -8.68, "segregation_energy_eV": {"r2SCAN": 0.0}, "r2SCAN": {"without_the_guest": {"neighbours_ang": "6 Ru at 2.642, 2 Ru at 2.696, 4 Ru at 2.704", "bader_charge_e": 0.0}, "neighbours_ang": "6 Ru at 2.716, 6 Ru at 2.766", "move_off_the_site_ang": 0.0, "bader_charge_e": 0.64, "segregation_on_the_coarser_mesh_eV": -0.015}}, {"height_ang": 10.25, "role": "the reference", "stands_at_eV": 0.0, "r2SCAN": {"without_the_guest": {"neighbours_ang": "6 Ru at 2.642, 6 Ru at 2.705", "bader_charge_e": 0.0}, "neighbours_ang": "4 Ru at 2.713, 2 Ru at 2.718, 4 Ru at 2.768, 2 Ru at 2.776", "move_off_the_site_ang": 0.01, "bader_charge_e": 0.62}}], "relaxation_volume_at_the_reference_from_the_cell's_pressure_r2SCAN_ang3": 6.0, "clean_fault_r2SCAN": {"energy_mJ_per_m2": 1213, "expansion_along_the_normal_ang": 0.19, "volume_for_each_site_ang3": 13.62}, "perfect_crystal_r2SCAN": {"space_group": "P6_3/mmc (194)", "unstrained_cell_to_which_the_indices_refer": {"a_ang": 2.704, "b_ang": 2.704, "c_ang": 4.263, "alpha": 90.0, "beta": 90.0, "gamma": 120.0}, "bulk_modulus_at_fixed_shape_and_sites_GPa": 338}, "structures_r2SCAN": {"about": "The atoms are those nearest the guest, in Å from it, with z along the fault's normal.", "cell_ang": [[5.409, -8.525, 0.0], [5.409, 8.525, 0.0], [0.27, 0.0, 21.272]], "at_a_height_of_-0.83_ang": ["Sn 0.000 0.000 0.000", "Ru 0.266 0.000 2.575", "Ru 1.353 2.196 -0.949", "Ru 1.353 -2.196 -0.949", "Ru -1.359 2.194 -0.951", "Ru -1.359 -2.194 -0.951", "Ru 2.781 0.000 -0.005", "Ru -2.791 0.000 -0.015", "Ru -1.372 0.000 -2.452", "Ru 1.366 0.000 -2.464", "Ru -1.106 2.208 1.632", "Ru -1.106 -2.208 1.632", "Ru 1.642 2.167 1.642", "Ru 1.642 -2.167 1.642", "Ru -2.418 0.000 2.532", "Ru -0.002 2.127 -3.205", "Ru -0.002 -2.127 -3.205", "Ru 2.967 0.000 2.541", "Ru -0.004 4.272 -0.031", "Ru -0.004 -4.272 -0.031", "Ru 0.268 2.147 3.992", "Ru 0.268 -2.147 3.992", "Ru -3.784 -2.111 1.636", "Ru -3.784 2.111 1.636", "Ru -4.056 -2.137 -0.929", "Ru -4.056 2.137 -0.929", "Ru 2.702 2.133 -3.212", "Ru 2.702 -2.133 -3.212", "Ru -2.709 -2.132 -3.212", "Ru -2.709 2.132 -3.212"], "at_the_reference": ["Sn 0.000 0.000 0.000", "Ru -1.379 -2.193 0.805", "Ru -1.379 2.193 0.805", "Ru 1.379 -2.193 0.805", "Ru 1.379 2.193 0.805", "Ru 0.000 -2.201 -1.594", "Ru 0.000 2.201 -1.594", "Ru -1.389 0.000 -2.392", "Ru 1.390 0.000 -2.393", "Ru 2.769 0.000 -0.003", "Ru -2.769 0.000 -0.003", "Ru 1.375 0.000 2.411", "Ru -1.376 0.000 2.412", "Ru 2.702 -2.139 -1.559", "Ru 2.702 2.139 -1.559", "Ru -2.703 -2.139 -1.559", "Ru -2.703 2.139 -1.559", "Ru 0.000 -2.134 3.133", "Ru 0.000 2.134 3.133", "Ru 0.000 4.256 0.009", "Ru 0.000 -4.256 0.009", "Ru 1.355 -2.141 -3.902", "Ru 1.355 2.141 -3.902", "Ru -1.355 -2.141 -3.902", "Ru -1.355 2.141 -3.902", "Ru 4.060 -2.141 0.784", "Ru 4.060 2.141 0.784", "Ru 2.704 -2.137 3.145", "Ru 2.704 2.137 3.145", "Ru -2.704 -2.136 3.145"]}, "run_times": ["r²SCAN relaxation of the perfect crystal, in the DFT code (2 atoms): 19 s on 8 vCPUs (AMD EPYC).", "r²SCAN single points of the perfect crystal, in the DFT code (18 atoms): 277 s on 8 vCPUs (AMD EPYC).", "r²SCAN relaxations and single points along a slip, in the DFT code (18 atoms): 1,127 s on 16 vCPUs (AMD EPYC).", "a search of a guest's sites and forms on the learned potential PET-MAD (144 atoms): 100 s on 16 vCPUs (AMD EPYC).", "r²SCAN runs of the wide cell without a guest, in the DFT code, 2 runs (144 atoms): 186 to 1,258 s each on 16 vCPUs (AMD EPYC).", "r²SCAN relaxation and single point of a guest at one site, in the DFT code, 5 runs (144 atoms): 3,396 to 4,290 s each on 16 vCPUs (AMD EPYC).", "PBEsol search for the perfect crystal's volume, in the DFT code (2 atoms): 7 s on 8 vCPUs (AMD EPYC).", "PBEsol single points on r²SCAN's structures, in the DFT code, 3 runs (144 atoms): 719 to 1,610 s each on 16 vCPUs (AMD EPYC, Intel Xeon).", "RPBE search for the perfect crystal's volume, in the DFT code (2 atoms): 9 s on 8 vCPUs (AMD EPYC).", "RPBE single points on r²SCAN's structures, in the DFT code, 3 runs (144 atoms): 865 to 964 s each on 16 vCPUs (AMD EPYC, Intel Xeon)."]}